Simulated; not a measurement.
{"subject": "Diffusion of the Co interstitial along the coincidence interface of Si-terminated CoSi2(111) with β-Si3N4(0001)", "series": ["Interstitials diffusing along the coincidence interface of Si-terminated CoSi2(111) with β-Si3N4(0001), in which the moving element changes", "Diffusion of the Co interstitial along interfaces of CoSi2 (fluorite), in which the liner or cap changes"], "method": "Plane-wave PAW r²SCAN, at a cutoff of 510 eV, with no spin–orbit coupling, zero-point energy, tunnelling or entropy. The periodic cell has 116 sites and one defect, 7.5 Å from its images. Its size is fixed, as are the atoms at its second interface, 15.3 Å away through the CoSi2 and 12.0 Å on the other side. The perfect crystal's cell has 96 sites, and meshes that are about as dense. A learned potential proposed the defect's forms and the hops between them, some of several atoms at once, from 4.5 Å into the CoSi2, where heights are negative, to 1.0 Å beyond the interface. An optimiser of ours then relaxed on r²SCAN's forces the forms that might be lowest, and the forms and saddles of the lowest routes, aiming at 0.03 eV/Å, on 6 k-points and with a Gaussian smearing of 0.25 eV. Those runs had no spin. Each relaxed hop was traced from end to end, in steps that move no atom by more than about 1 Å, so a short one may have no points but its ends and its top. No frequencies were calculated. Each energy is a single point on 42 k-points, with a search for lower electronic states, extrapolated from a smearing of 0.15 eV. There the program solves a few k-points and interpolates to the rest, and the search's trials take a coarser mesh. The other methods are such single points on r²SCAN's deciding structures, on 42 k-points, scaled to their own volume of CoSi2: PBEsol (480 eV, lengths × 0.9993) and RPBE (480 eV, lengths × 1.0144). Lengths, charges and moments are r²SCAN's. A route is a chain of hops that carries the defect on without end, at least partly along the named direction, and its migration barrier is its highest point over that defect's lowest form. Forms with Co on the other element's site, beside an extra atom of that, were sought too, and a barrier counts from one if it's lowest. Hops to them weren't sought systematically, though any that turned up count, and that atom wasn't followed away. The clean interface has the crystal's composition, and a strongly bound defect may mean that a real one doesn't. Each migration barrier counts from the lowest state in its own cell, so where the interface binds the mover it can have a higher one than the crystal and still carry more.", "known_errors": "In random cases without a gap, a second search, twice as hard and on another potential, changed the easiest direction's value by 0.03 eV on average (2% of the mean value), and by over 0.1 eV in 4 of 32, and the other direction's by 0.02 eV on average (1% of the mean value), and by over 0.1 eV in 3 of 32. In tests, mostly of metals' grain boundaries, a new search in a cell of about twice the area changed the easiest direction's value by 0.15 eV on average (8% of the mean value), and by over 0.1 eV in 7 of 12, and the other direction's by 0.13 eV on average (6% of the mean value), and by over 0.1 eV in 3 of 11. One ordered boundary or interface at 0 K isn't a real one, which is more disordered and has many routes. ", "lab_check": "This sort missed its lab check, of activation energies along wires' interfaces. Differences between liners or caps were off by 0.39 eV, or 128% of their measured size. Real liners and caps are often amorphous, and ours are crystals.", "clean_interface": {"method": "r²SCAN", "surface_cells_of_wire_and_partner": [4, 1], "angle_between_their_shortest_lattice_vectors_deg": 0.0, "wire_strain_percent": 0, "partner_principal_strains_percent": [-1.2, -1.2], "wire_thickness_A": 15.3, "partner_thickness_A": 11.9, "wire_atoms_in_a_full_layer": 12, "wire_atoms_added_at_the_interface": 0, "wires_outer_layers": [{"atoms": 12, "spacing_from_the_partners_first_layer_A": 2.38}], "pairs_across_the_interface": {"Co-N": {"shortest_A": 2.93}, "Co-Si": {"shortest_A": 2.3, "within_2.84_A": {"pairs_per_nm2": 6.1, "mean_A": 2.3}}, "Si-N": {"shortest_A": 1.77, "within_2.18_A": {"pairs_per_nm2": 8.2, "mean_A": 1.8}}, "Si-Si": {"shortest_A": 2.6, "within_2.66_A": {"pairs_per_nm2": 6.1, "mean_A": 2.6}}}, "a_layer_of_the_wire": "It has 3 planes, over which its values are means. The outermost plane is 1.64 Å from the partner's first layer.", "work_of_parting_one_layer_within_the_wire_J_m2": 3.13, "found_by": "learned potentials' searches over translations and the number of the wire's formula units, with the lowest forms relaxed in r²SCAN. The orientation and termination were chosen, and the interface was kept sharp."}, "doubts": ["Some of these results are doubtful; see the notes after them."], "in_the_perfect_crystal": [{"defect": "the Co interstitial", "searched": {"PET-OMAT": {"starts": 148, "forms": 12, "paths": 334}, "r²SCAN": {"forms": 8, "paths": 1}}, "forms": [{"form": "A", "atoms_between_sites": ["Co"], "Co_atom_farthest_off_a_site": {"neighbours_A": {"Si": [2.41, 2.41, 2.41, 2.41, 2.41, 2.41, 2.41, 2.42], "Co": [2.58, 2.58, 2.58, 2.58, 2.58, 2.58]}, "next_atom_beyond_those_A": 4.4, "Voronoi_volume_A3": 10.1, "from_the_nearest_Co_site_A": 2.66, "Bader_charge_e": -0.16}, "host_atoms_well_off_their_sites": 1, "over_the_lowest_form_eV": {"r²SCAN": 0.0}}, {"form": "B", "atoms_between_sites": ["Co", "Co"], "Co_atom_farthest_off_a_site": {"neighbours_A": {"Si": [2.4, 2.4, 2.41, 2.42, 2.42, 2.43, 2.44, 2.49], "Co": [2.55, 2.57, 2.57, 2.58, 2.59, 2.59]}, "next_atom_beyond_those_A": 4.31, "Voronoi_volume_A3": 10.2, "from_the_nearest_Co_site_A": 2.64, "Bader_charge_e": -0.15}, "host_atoms_well_off_their_sites": 2, "over_the_lowest_form_eV": {"r²SCAN": 1.27}}, {"form": "C", "atoms_between_sites": ["Co", "Co"], "Co_atom_farthest_off_a_site": {"neighbours_A": {"Si": [2.33, 2.34, 2.35, 2.36, 2.44, 2.44, 2.45, 2.45], "Co": [2.57, 2.58, 2.59, 2.61, 2.63]}, "next_atom_beyond_those_A": 3.69, "Voronoi_volume_A3": 10.4, "from_the_nearest_Co_site_A": 2.6, "Bader_charge_e": -0.3}, "host_atoms_well_off_their_sites": 2, "over_the_lowest_form_eV": {"r²SCAN": 1.5}}, {"form": "D", "atoms_between_sites": ["Co", "Co"], "Co_atom_farthest_off_a_site": {"neighbours_A": {"Si": [2.39, 2.39, 2.4, 2.4, 2.41, 2.41, 2.41, 2.41], "Co": [2.58, 2.58, 2.6, 2.6, 2.61, 2.61]}, "next_atom_beyond_those_A": 3.88, "Voronoi_volume_A3": 10.1, "from_the_nearest_Co_site_A": 2.65, "Bader_charge_e": -0.2}, "host_atoms_well_off_their_sites": 2, "over_the_lowest_form_eV": {"r²SCAN": 1.66}}, {"form": "E", "atoms_between_sites": ["Co", "Co"], "Co_atom_farthest_off_a_site": {"neighbours_A": {"Si": [2.27, 2.27, 2.27, 2.27, 2.57, 2.57, 2.57, 2.57], "Co": [2.6, 2.6, 2.6, 2.6, 2.9]}, "next_atom_beyond_those_A": 4.25, "Voronoi_volume_A3": 10.9, "from_the_nearest_Co_site_A": 2.39, "Bader_charge_e": -0.37}, "host_atoms_well_off_their_sites": 2, "over_the_lowest_form_eV": {"r²SCAN": 1.71}}, {"form": "F", "atoms_between_sites": ["Co", "Co"], "Co_atom_farthest_off_a_site": {"neighbours_A": {"Si": [2.4, 2.4, 2.4, 2.4, 2.41, 2.41, 2.41, 2.41], "Co": [2.58, 2.59, 2.6, 2.6, 2.6, 2.6]}, "next_atom_beyond_those_A": 4.39, "Voronoi_volume_A3": 10.1, "from_the_nearest_Co_site_A": 2.66, "Bader_charge_e": -0.18}, "host_atoms_well_off_their_sites": 2, "over_the_lowest_form_eV": {"r²SCAN": 1.82}}, {"form": "G", "atoms_between_sites": ["Co", "Co", "Co"], "Co_atom_farthest_off_a_site": {"neighbours_A": {"Si": [2.31, 2.32, 2.35, 2.35, 2.39, 2.39, 2.4, 2.4], "Co": [2.58, 2.58, 2.59, 2.59]}, "next_atom_beyond_those_A": 3.7, "Voronoi_volume_A3": 10.2, "from_the_nearest_Co_site_A": 2.65, "Bader_charge_e": -0.4}, "host_atoms_well_off_their_sites": 3, "over_the_lowest_form_eV": {"r²SCAN": 2.73}}, {"form": "H", "atoms_between_sites": ["Co", "Co", "Co"], "Co_atom_farthest_off_a_site": {"neighbours_A": {"Si": [2.34, 2.36, 2.38, 2.42, 2.43, 2.43, 2.44, 2.46], "Co": [2.54, 2.56, 2.56, 2.58, 2.72]}, "next_atom_beyond_those_A": 4.25, "Voronoi_volume_A3": 10.4, "from_the_nearest_Co_site_A": 2.59, "Bader_charge_e": -0.25}, "host_atoms_well_off_their_sites": 3, "over_the_lowest_form_eV": {"r²SCAN": 2.85}}], "main_hops": [{"hop": 1, "between_forms": ["A", "E"], "atoms_that_move_A": [["Co", 2.47]], "Co_at_the_top": {"neighbours_A": {"Si": [2.17, 2.17, 2.17, 2.17]}, "next_atom_beyond_those_A": 2.92, "Voronoi_volume_A3": 13.6, "Bader_charge_e": -0.78}, "top_over_its_two_ends_eV": {"r²SCAN": [2.7, 0.99]}, "top_over_the_lowest_form_eV": {"r²SCAN": 2.7}}], "lowest_route_in_any_direction": {"hops_in_a_repeat": 2, "repeat_A": 5.32, "highest_hop": 1, "migration_barrier_eV": {"r²SCAN": 2.7, "PBEsol": 2.58, "RPBE": 2.33}}}], "at_the_interface": [{"defect": "the Co interstitial", "searched": {"PET-OMAT": {"starts": 199, "forms": 29, "paths": 821}, "r²SCAN": {"forms": 7, "paths": 4, "further_tops_looked_at": 1}}, "forms": [{"form": "A", "atoms_between_sites": ["Co"], "Co_atom_farthest_off_a_site": {"height_A": -3.13, "neighbours_A": {"Si": [2.3, 2.35, 2.36, 2.37, 2.4, 2.45, 2.5, 2.56], "Co": [2.54, 2.55, 2.57, 2.6, 2.62, 2.75]}, "next_atom_beyond_those_A": 4.16, "Voronoi_volume_A3": 10.1, "from_the_nearest_Co_site_A": 2.54, "Bader_charge_e": -0.21}, "host_atoms_well_off_their_sites": 1, "over_the_lowest_form_eV": {"r²SCAN": 0.0}}, {"form": "B", "atoms_between_sites": ["Co"], "Co_atom_farthest_off_a_site": {"height_A": -3.17, "neighbours_A": {"Si": [2.24, 2.37, 2.38, 2.38, 2.39, 2.41, 2.41, 2.41], "Co": [2.54, 2.54, 2.54, 2.72, 2.73, 2.73]}, "next_atom_beyond_those_A": 4.05, "Voronoi_volume_A3": 9.9, "from_the_nearest_Co_site_A": 2.59, "Bader_charge_e": -0.29}, "host_atoms_well_off_their_sites": 1, "over_the_lowest_form_eV": {"r²SCAN": 0.85}}, {"form": "C", "atoms_between_sites": ["Co", "Co"], "Co_atom_farthest_off_a_site": {"height_A": -3.02, "neighbours_A": {"Si": [2.29, 2.32, 2.34, 2.39, 2.41, 2.45, 2.45, 2.49], "Co": [2.54, 2.6, 2.61, 2.64, 2.71]}, "next_atom_beyond_those_A": 3.67, "Voronoi_volume_A3": 10.5, "from_the_nearest_Co_site_A": 2.45, "Bader_charge_e": -0.35}, "host_atoms_well_off_their_sites": 2, "over_the_lowest_form_eV": {"r²SCAN": 1.23}}, {"form": "D", "atoms_between_sites": ["Co"], "Co_atom_farthest_off_a_site": {"height_A": -0.5, "neighbours_A": {"N": [2.04], "Si": [2.12, 2.17, 2.2, 2.27, 2.4], "Co": [2.33, 2.38]}, "next_atom_beyond_those_A": 2.65, "Voronoi_volume_A3": 9.9, "from_the_nearest_Co_site_A": 2.19, "Bader_charge_e": -0.71}, "host_atoms_well_off_their_sites": 1, "over_the_lowest_form_eV": {"r²SCAN": 1.38}}, {"form": "E", "atoms_between_sites": ["Co", "Co"], "Co_atom_farthest_off_a_site": {"height_A": -3.06, "neighbours_A": {"Si": [2.18, 2.29, 2.35, 2.37, 2.39, 2.44, 2.44, 2.63], "Co": [2.51, 2.58, 2.62, 2.66, 2.75]}, "next_atom_beyond_those_A": 3.61, "Voronoi_volume_A3": 10.3, "from_the_nearest_Co_site_A": 2.53}, "host_atoms_well_off_their_sites": 2, "over_the_lowest_form_eV": {"r²SCAN": 1.84}}, {"form": "F", "atoms_between_sites": ["Co", "Co"], "Co_atom_farthest_off_a_site": {"height_A": -3.04, "neighbours_A": {"Si": [2.15, 2.35, 2.37, 2.37, 2.39, 2.43, 2.45, 2.65], "Co": [2.51, 2.59, 2.6, 2.71, 2.77]}, "next_atom_beyond_those_A": 3.76, "Voronoi_volume_A3": 10.4, "from_the_nearest_Co_site_A": 2.53, "Bader_charge_e": -0.43}, "host_atoms_well_off_their_sites": 2, "over_the_lowest_form_eV": {"r²SCAN": 1.87}}, {"form": "G", "atoms_between_sites": ["Co", "Co"], "Co_atom_farthest_off_a_site": {"height_A": -3.17, "neighbours_A": {"Si": [2.26, 2.27, 2.28, 2.33, 2.39, 2.47, 2.48, 2.54], "Co": [2.48, 2.54, 2.55, 2.64]}, "next_atom_beyond_those_A": 3.18, "Voronoi_volume_A3": 10.2, "from_the_nearest_Co_site_A": 2.53, "Bader_charge_e": -0.41, "moment_muB": 0.38}, "host_atoms_well_off_their_sites": 2, "over_the_lowest_form_eV": {"r²SCAN": 1.97}}], "main_hops": [{"hop": 1, "between_forms": ["F", "A"], "atoms_that_move_A": [["Co", 2.47]], "Co_at_the_top": {"height_A": -2.67, "neighbours_A": {"Si": [2.11, 2.14, 2.16, 2.29]}, "next_atom_beyond_those_A": 2.54, "Voronoi_volume_A3": 12.6, "Bader_charge_e": -0.68}, "top_over_its_two_ends_eV": {"r²SCAN": [0.44, 2.31]}, "top_over_the_lowest_form_eV": {"r²SCAN": 2.31}}, {"hop": 2, "between_forms": ["A", "F"], "atoms_that_move_A": [["Co", 2.61]], "Co_at_the_top": {"height_A": -2.55, "neighbours_A": {"Si": [2.1, 2.13, 2.14, 2.29]}, "next_atom_beyond_those_A": 2.57, "Voronoi_volume_A3": 13.1, "Bader_charge_e": -0.72, "moment_muB": 0.24}, "top_over_its_two_ends_eV": {"r²SCAN": [2.4, 0.53]}, "top_over_the_lowest_form_eV": {"r²SCAN": 2.4}}, {"hop": 3, "between_forms": ["C", "A"], "atoms_that_move_A": [["Co", 2.43]], "Co_at_the_top": {"height_A": -2.41, "neighbours_A": {"Si": [2.17, 2.18, 2.19, 2.33]}, "next_atom_beyond_those_A": 2.79, "Voronoi_volume_A3": 13.6, "Bader_charge_e": -0.44, "moment_muB": 0.91}, "top_over_its_two_ends_eV": {"r²SCAN": [1.22, 2.45]}, "top_over_the_lowest_form_eV": {"r²SCAN": 2.45}}, {"hop": 4, "between_forms": ["A", "C"], "atoms_that_move_A": [["Co", 2.81]], "Co_at_the_top": {"height_A": -2.5, "neighbours_A": {"Si": [2.14, 2.16, 2.16, 2.23]}, "next_atom_beyond_those_A": 2.77, "Voronoi_volume_A3": 13.2, "Bader_charge_e": -0.79, "moment_muB": 0.48}, "top_over_its_two_ends_eV": {"r²SCAN": [2.5, 1.27]}, "top_over_the_lowest_form_eV": {"r²SCAN": 2.5}}], "lowest_route_along_[-101]": {"hops_in_a_repeat": 4, "repeat_A": {"[-101]": 7.52, "[1-21]": 0.0}, "highest_hop": 4, "migration_barrier_eV": {"r²SCAN": 2.5, "PBEsol": 2.45, "RPBE": 2.23}}, "lowest_route_along_[1-21]": {"hops_in_a_repeat": 4, "repeat_A": {"[-101]": 3.76, "[1-21]": 6.51}, "highest_hop": 4, "migration_barrier_eV": {"r²SCAN": 2.5, "PBEsol": 2.45, "RPBE": 2.23}}}], "result": {"in the perfect crystal": {"migration_barrier_eV": {"r²SCAN": 2.7, "PBEsol": 2.58, "RPBE": 2.33}}, "along [-101]": {"migration_barrier_eV": {"r²SCAN": 2.5, "PBEsol": 2.45, "RPBE": 2.23}}, "along [1-21]": {"migration_barrier_eV": {"r²SCAN": 2.5, "PBEsol": 2.45, "RPBE": 2.23}}, "segregation_energy_eV_negative_if_bound": {"r²SCAN": 0.19, "PBEsol": 0.16, "RPBE": 0.2}, "easiest_top_over_the_lowest_state_in_the_perfect_crystal_eV": {"r²SCAN": 2.69, "PBEsol": 2.61, "RPBE": 2.43}, "easiest_direction_less_the_perfect_crystal_eV": {"r²SCAN": -0.2, "PBEsol": -0.14, "RPBE": -0.09}, "agreement": "The methods agree on the sign. In r²SCAN, PBEsol and RPBE the migration barrier is lower along the interface. They span 0.11 eV, or 55% of the largest.", "with_the_segregation_energy_counted": {"about": "That difference plus the segregation energy is the change in the activation energy of the flux that this defect carries, while it's dilute and in equilibrium with the perfect crystal. A strongly bound one soon fills its sites, and then gains less. Another defect may carry more.", "easiest_direction_less_the_perfect_crystal_eV": {"r²SCAN": -0.01, "PBEsol": 0.03, "RPBE": 0.1}, "agreement": "In RPBE that flux has a higher activation energy along the interface. In r²SCAN and PBEsol the difference is within 0.05 eV of zero. They span 0.11 eV, or 110% of the largest."}, "log10_rates": {"about": "The common logarithm of (kT/h) exp(−E/kT), per second, with that migration barrier as E. The prefactor is assumed, and entropies and correlation are left out, so it may be off by a few powers of ten. It's for a defect that is already there.", "at_100_C": {"easiest direction": {"r²SCAN": -20.9, "PBEsol": -20.2, "RPBE": -17.2, "spread": 3.7}, "perfect crystal": {"r²SCAN": -23.6, "PBEsol": -22.0, "RPBE": -18.6, "spread": 5.0}}, "at_400_C": {"easiest direction": {"r²SCAN": -5.6, "PBEsol": -5.2, "RPBE": -3.5, "spread": 2.1}, "perfect crystal": {"r²SCAN": -7.1, "PBEsol": -6.2, "RPBE": -4.3, "spread": 2.8}}}}, "structures": {"of": "the Co interstitial, at the interface, relaxed in r²SCAN", "cell_A": [[7.5171, 0.0, 0.0], [-3.7586, 6.51, 0.0], [3.7586, -2.17, 27.2728]], "interface_at_z_A": 13.64, "symbols": "Si Si Si Si Si Si Si Si Si Si Si N N N N Si Si Si N N N N Co Co Co Co Si Si Si Si Si Si Si Si Si Si Si Si Si Si Si Si Si Si Si Si Si Si Si Si Si Si Si Si Si Si Si Si Si Si Si N N N N Si Si Si N N N N Si Si Si N N N N Si Si Si N N N N Si Si Si N N N N Si Si Si N N N N Co Co Co Co Co Co Co Co Co Co Co Co Co Co Co Co Co", "lowest_form_A": [[5.54, -0.91, 26.28], [3.76, 2.17, 26.64], [9.3, -1.26, 26.28], [7.71, 2.17, 26.28], [0.17, 2.18, 0.62], [-1.96, 5.28, 0.62], [3.76, 2.17, 0.52], [1.78, 5.57, 0.62], [7.67, 2.65, 23.22], [5.14, -1.19, 23.22], [9.73, -1.46, 23.22], [-0.0, 4.34, 23.22], [6.12, 1.93, 23.26], [2.78, 4.34, 23.26], [2.37, 0.25, 23.26], [3.59, 3.98, 24.78], [2.27, 1.12, 24.78], [5.4, 1.41, 24.78], [3.76, 2.17, 24.77], [8.94, -1.88, 24.66], [8.43, 2.18, 24.66], [5.17, -0.29, 24.66], [-0.0, 4.34, 27.21], [9.51, 0.84, 27.04], [7.25, -2.15, 27.04], [5.78, 1.31, 27.04], [3.7, 0.01, 2.1], [1.92, 3.29, 2.1], [7.51, -0.0, 2.2], [5.64, 3.2, 2.1], [1.89, 1.06, 3.65], [-0.0, 4.34, 3.65], [5.65, 1.11, 3.66], [3.73, 4.34, 3.64], [1.86, 5.43, 5.17], [3.75, 2.16, 5.17], [-1.88, 5.42, 5.17], [0.0, 2.17, 5.16], [3.75, -0.0, 6.68], [1.88, 3.26, 6.7], [7.51, -0.01, 6.72], [5.62, 3.25, 6.72], [3.77, 4.35, 8.14], [5.64, 1.08, 8.24], [-0.01, 4.3, 8.23], [1.85, 1.1, 8.23], [1.8, 5.5, 9.76], [3.74, 2.07, 9.68], [-1.83, 5.45, 9.76], [0.03, 2.15, 9.81], [5.77, 3.08, 11.34], [7.53, 0.08, 11.44], [1.88, 3.28, 11.33], [3.67, 0.02, 11.26], [3.62, 4.21, 13.0], [5.64, 1.23, 12.92], [0.01, 4.35, 12.54], [2.05, 0.97, 12.9], [0.14, 2.52, 14.42], [5.26, -1.14, 14.42], [5.85, 5.12, 14.41], [-0.01, 4.35, 14.39], [6.09, 1.86, 14.53], [2.83, 4.32, 14.57], [2.34, 0.3, 14.52], [3.6, 3.86, 16.0], [2.36, 1.19, 15.97], [5.3, 1.45, 15.98], [3.76, 2.16, 15.98], [5.15, 4.58, 15.93], [0.96, 2.18, 15.93], [5.14, -0.26, 15.93], [0.18, 2.64, 17.4], [5.13, -1.16, 17.4], [5.95, 5.03, 17.39], [-0.0, 4.34, 17.38], [6.14, 1.92, 17.42], [2.77, 4.36, 17.43], [2.35, 0.23, 17.41], [3.56, 3.87, 18.89], [2.38, 1.14, 18.88], [5.33, 1.49, 18.88], [3.76, 2.17, 18.89], [5.13, 4.57, 18.86], [0.99, 2.15, 18.86], [5.15, -0.22, 18.86], [7.71, 2.64, 20.32], [5.13, -1.15, 20.32], [9.7, -1.49, 20.32], [-0.0, 4.34, 20.31], [6.14, 1.94, 20.34], [2.76, 4.36, 20.34], [2.36, 0.22, 20.34], [3.57, 3.87, 21.8], [2.38, 1.16, 21.8], [5.32, 1.48, 21.8], [3.76, 2.17, 21.81], [5.13, 4.58, 21.78], [0.98, 2.15, 21.78], [5.16, -0.23, 21.78], [-1.9, 5.38, 2.87], [0.04, 2.18, 2.86], [1.84, 5.46, 2.87], [3.76, 2.16, 2.87], [-0.01, 4.32, 5.95], [1.86, 1.08, 5.95], [3.75, 4.34, 5.91], [5.65, 1.1, 5.96], [1.91, 3.3, 9.04], [3.72, -0.03, 8.95], [5.61, 3.26, 9.07], [7.52, -0.03, 9.07], [3.77, 2.2, 11.93], [5.59, -0.93, 12.11], [0.23, 2.14, 12.18], [5.5, 5.22, 12.1], [3.72, 4.38, 10.51]], "top_of_the_easiest_route_A": [[5.54, -0.91, 26.28], [3.76, 2.17, 26.64], [9.3, -1.26, 26.28], [7.71, 2.17, 26.28], [0.17, 2.18, 0.62], [-1.96, 5.28, 0.62], [3.76, 2.17, 0.52], [1.78, 5.57, 0.62], [7.67, 2.65, 23.22], [5.14, -1.19, 23.22], [9.73, -1.46, 23.22], [-0.0, 4.34, 23.22], [6.12, 1.93, 23.26], [2.78, 4.34, 23.26], [2.37, 0.25, 23.26], [3.59, 3.98, 24.78], [2.27, 1.12, 24.78], [5.4, 1.41, 24.78], [3.76, 2.17, 24.77], [8.94, -1.88, 24.66], [8.43, 2.18, 24.66], [5.17, -0.29, 24.66], [-0.0, 4.34, 27.21], [9.51, 0.84, 27.04], [7.25, -2.15, 27.04], [5.78, 1.31, 27.04], [3.75, 0.03, 2.1], [1.96, 3.3, 2.1], [7.57, 0.01, 2.19], [5.7, 3.21, 2.1], [1.96, 1.08, 3.64], [0.06, 4.35, 3.62], [5.71, 1.12, 3.65], [3.78, 4.35, 3.61], [1.97, 5.45, 5.14], [3.87, 2.19, 5.16], [-1.77, 5.46, 5.16], [0.11, 2.19, 5.15], [3.87, 0.03, 6.68], [2.0, 3.29, 6.65], [7.64, 0.03, 6.7], [5.74, 3.27, 6.64], [3.9, 4.38, 8.1], [5.8, 1.09, 8.21], [0.18, 4.35, 8.16], [2.02, 1.19, 8.18], [2.0, 5.54, 9.74], [3.9, 2.18, 9.64], [-1.69, 5.36, 9.35], [0.17, 2.23, 9.75], [5.86, 3.19, 11.25], [7.48, 0.14, 11.47], [2.0, 3.4, 11.32], [4.23, 0.24, 11.25], [3.69, 4.22, 13.2], [5.76, 1.3, 12.91], [-0.01, 4.54, 12.38], [2.19, 1.23, 13.03], [0.13, 2.56, 14.39], [5.19, -1.18, 14.42], [5.62, 5.04, 14.46], [-0.19, 4.39, 14.23], [6.09, 1.84, 14.55], [2.67, 4.2, 14.66], [2.19, 0.24, 14.5], [3.5, 3.78, 16.07], [2.29, 1.14, 15.96], [5.26, 1.42, 15.97], [3.7, 2.09, 15.97], [5.04, 4.54, 16.02], [0.92, 2.19, 15.92], [5.08, -0.29, 15.93], [0.13, 2.62, 17.39], [5.07, -1.18, 17.41], [5.88, 5.0, 17.43], [-0.07, 4.32, 17.38], [6.1, 1.89, 17.41], [2.7, 4.31, 17.49], [2.28, 0.2, 17.42], [3.51, 3.85, 18.92], [2.34, 1.13, 18.88], [5.29, 1.47, 18.88], [3.72, 2.15, 18.89], [5.08, 4.55, 18.9], [0.95, 2.14, 18.85], [5.1, -0.24, 18.86], [7.69, 2.63, 20.32], [5.1, -1.16, 20.33], [9.68, -1.5, 20.33], [-0.03, 4.33, 20.31], [6.12, 1.92, 20.33], [2.73, 4.34, 20.37], [2.33, 0.21, 20.34], [3.56, 3.86, 21.81], [2.36, 1.15, 21.8], [5.31, 1.48, 21.8], [3.74, 2.16, 21.81], [5.12, 4.58, 21.79], [0.96, 2.15, 21.77], [5.14, -0.23, 21.78], [-1.84, 5.39, 2.86], [0.1, 2.19, 2.86], [1.9, 5.48, 2.85], [3.82, 2.18, 2.86], [0.11, 4.36, 5.92], [1.99, 1.12, 5.93], [3.86, 4.38, 5.88], [5.76, 1.09, 5.95], [2.06, 3.39, 9.02], [3.87, 0.04, 9.01], [5.77, 3.25, 8.97], [7.73, 0.04, 9.1], [3.89, 2.31, 11.96], [5.76, -0.94, 12.2], [0.32, 2.21, 12.12], [5.86, 6.57, 11.14], [3.95, 4.43, 10.55]]}, "notes_on_the_results": {"doubts": ["For the Co interstitial, at the interface: the final single point at its highest point along [-101] is magnetic, which lowers it by 0.07 eV in r²SCAN, and it wasn't relaxed in that state.", "For the Co interstitial, at the interface: the final single point at its highest point along [1-21] is magnetic, which lowers it by 0.07 eV in r²SCAN, and it wasn't relaxed in that state.", "This cell is only 7.5 Å wide, so its energies depend on the coverage. "]}, "run_times": ["search for forms and paths on the learned potential PET-OMAT (117 atoms): 3,784 s on 16 vCPUs (AMD EPYC).", "r²SCAN relaxations of forms, paths and saddles in the DFT code, 17 runs (97 to 117 atoms): 82 to 737 s each on 8 vCPUs (AMD EPYC).", "search for forms and paths on the learned potential PET-OMAT, 7 runs (97 to 117 atoms): 3 to 1,840 s each on 8 vCPUs (AMD EPYC, Intel Xeon).", "r²SCAN single point, with a search for lower electronic states, in the DFT code, 18 runs (96 to 117 atoms): 340 to 1,652 s each on 8 vCPUs (AMD EPYC, Intel Xeon).", "r²SCAN single point, with a search for lower electronic states, in the DFT code, in which at least one calculation stopped for want of memory, 4 runs (117 atoms): 1,260 to 1,517 s each on 8 vCPUs (AMD EPYC).", "r²SCAN single point, with a search for lower electronic states, in the DFT code, 4 runs (117 atoms): 39 to 63 s each on one H200.", "PBEsol stresses of the perfect crystal, for its lattice, in the DFT code (3 atoms): 6 s on 16 vCPUs (AMD EPYC).", "PBEsol single point, with a search for lower electronic states, in the DFT code, 7 runs (96 to 117 atoms): 219 to 533 s each on 8 vCPUs (AMD EPYC).", "RPBE stresses of the perfect crystal, for its lattice, in the DFT code (3 atoms): 6 s on 16 vCPUs (AMD EPYC).", "RPBE single point, with a search for lower electronic states, in the DFT code, 7 runs (96 to 117 atoms): 174 to 779 s each on 8 vCPUs (AMD EPYC)."]}